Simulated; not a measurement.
{"material": "P-3m1 Ag₂F(10-10) on Fm-3m Rb₂S(110)", "family": "metals on semiconductors and insulators", "design": {"substrate": "Rb2S", "film": "Ag2F", "fit": 1}, "method": "One abrupt interface between two stoichiometric slabs in vacuum, at 0 K, with the film strained to the substrate. Indices are on the axes of each space group's standard setting. Each crystal was relaxed beforehand in r²SCAN+rVV10 in VASP. The learned potential PET-MAD ranked its faces and endings, and with D3 chose the arrangement, and but for magnetic metals and some other magnets set the film's thinning and inner displacements and each slab's far face, which DFT holds as they are. r²SCAN+rVV10 in our DFT code (PAW, 480 eV, dipole correction) relaxed up to 6 Å on each side of the interface, and the same atoms of each slab alone, for up to three pairs of endings. The values are those of the pair with the highest work of separation less the cost of its two cuts, which is the potential's less what the bare slabs gain in DFT. Band edges are those of the unstrained bulk crystals in HSE06, plus any spin–orbit shift from r²SCAN in VASP, lined up by the atoms' potentials in each slab's middle, and followed to the interface along any field there.", "check_against_measurements": {"summary": "The barriers were compared with published measurements on 249 pairs, whatever face was measured and with a pair's two barriers related by its measured gap, and were 0.45 eV off for electrons and 0.53 for holes (root mean square), with the largest misses on wide gaps. Their differences between two substrates under one metal beat predicting none, though for electrons only narrowly without the gaps of over 5 eV, but those between two metals on one substrate didn't: they were 0.44 eV off against 0.38, though 70% of those measured at 0.2 eV or more had the right sign. The works were compared with those of 62 pairs, mostly from liquid drops on ceramics or glass and then raised by 28% (the median by which the solid metals' calculated surface energies exceed their liquids' measured surface tensions), and were 0.76 J/m² too high on average, most of all on nitrides, SiC and diamond, and their differences were worse than predicting none (1.04 against 0.54 J/m²). The dipole is unchecked. Where two metals' barriers were calculated to differ by 0.65 eV or more, the measured difference was typically a third of that, so a ranking of metals is the calculation's, and may not hold in real contacts. The 25 electron barriers that were calculated at 0.6 eV or less, with 1.5 eV or more for holes, were 0.5 eV too low on average. About a fifth of the library was added after this comparison: most of its magnets, ordered alloys and semimetals, every crystal of over 24 atoms, and those with Pr, Nd or a noble gas. Eleven electron barriers with those metals, seven of them Cr's, were then 0.77 eV off, or 0.43 without Cr on BN, which was 2.2 eV too low. Three more were stopped unfinished.", "properties": {"electron barrier": {"bar": "missed, with an error in a change of substrate of 0.63 eV, against a bar of 0.40 and 1.31 for predicting no change", "least_change_taken_as_resolved": "0.65 eV"}, "hole barrier": {"bar": "missed, with an error in a change of substrate of 0.80 eV, against a bar of 0.40 and 1.71 for predicting no change", "least_change_taken_as_resolved": "0.8 eV"}}, "failed": {"a barrier's change between two metals on one substrate": "an error of 0.44 eV, against a bar of 0.40 and 0.38 for predicting no change", "work of separation": "an error in a change of 1.04 J/m², against a bar of 0.45 and 0.54 for predicting no change"}}, "known_limit": "Against measurements of liquid metals on crystals with a gap, this method's works of separation did worse than predicting no change. They are those of ideal, clean faces, and can be many times the measured ones, above all on diamond, SiC and nitrides. Our DFT code often warns that a k-mesh, which is shifted off Γ, lacks the crystal's symmetry. For 107 bulk crystals with that warning, the HSE06 gaps were within 0.1 eV of VASP's. Its effect on the slabs is untested.", "warnings": ["Nothing tests how far the two crystals would react in time, or whether this interface could be grown. Other faces, endings or oxygen contents can give very different values."], "caution": "Some of these results are doubtful; see the notes after them.", "substrate": {"formula": "Rb2S", "space_group": "Fm-3m", "lattice_lengths_A": [7.717, 7.717, 7.717], "face": "(110)", "cells_in_the_ending": 1, "outer_planes_before_relaxing": "Rb₂S, Rb₂S at 2.7 Å", "on_the_relaxed_bare_face": "each element's outermost atom lies at a depth of 0.0 Å for Rb and 0.2 Å for S", "hse06_gap_eV": 2.96, "r2scan_rvv10_gap_without_spin_orbit_coupling_eV": 2.27, "spin_orbit_coupling_included": true, "bare_ionisation_energy_eV": 4.07, "bare_electron_affinity_eV": 1.11}, "film": {"formula": "Ag2F", "space_group": "P-3m1", "lattice_lengths_A": [2.97, 2.97, 5.714], "face": "(10-10)", "cells_in_the_ending": 1, "outer_planes_before_relaxing": "Ag, F at 0.9 Å, Ag at 1.7 Å, Ag at 2.6 Å", "on_the_relaxed_bare_face": "each element's outermost atom lies at a depth of 0.0 Å for F and 0.2 Å for Ag", "note": "The lattice lengths are the unstrained crystal's, and the bare levels the strained film's.", "bare_work_function_eV": 4.94}, "fit": "5 cells of Ag₂F(10-10) on 2 of Rb₂S(110), with [0001] along [1-10], in 84.2 Å² and 117 atoms; the film is strained by +3.9% and −4.5% in the plane and +1.1% along its normal", "values": {"electron_barrier_eV": 1.8, "hole_barrier_eV": 1.16, "work_of_separation_J_per_m2": 1.21, "shortest_distance_across_A": 2.37, "interface_dipole_eV": 2.03}, "standard_errors": {}, "definitions": {"electron_barrier_eV": "The substrate's conduction edge less the Fermi level.", "hole_barrier_eV": "The Fermi level less the substrate's valence edge.", "work_of_separation_J_per_m2": "The energy to part the interface into two relaxed slabs, with the film still strained.", "shortest_distance_across_A": "The shortest distance between an atom of the substrate and one of the film.", "interface_dipole_eV": "How far joining raises the film's levels against the substrate's, from where a common vacuum level puts them."}, "search": ["the learned potential PET-MAD, with D3's dispersion, relaxed 32 placings, and has a work of separation of 1.24 J/m² for this one", "Rb₂S ends, before relaxing and in one cell of its face, in Rb₂S, Rb₂S at 2.7 Å", "Ag₂F ends, before relaxing and in one cell of its face, in Ag, F at 0.9 Å, Ag at 1.7 Å, Ag at 2.6 Å"], "other_endings": [], "bonding": "shortest distance across 2.37 Å (Ag–S, the film's atom first); contacts within 1.17 times their covalent radii and 0.7 Å of both atoms' shortest: Ag–S 3.6 per nm² at 2.37–2.55 Å, F–Rb 9.5 per nm² at 2.55–3.02 Å", "structure": {"cell_A": [[5.457, 0.0, 0.0], [0.0, 15.434, 0.0], [0.0, 0.0, 44.8]], "symbols": "Rb Rb S Rb Rb S Rb Rb S Rb Rb S Rb Rb S Rb Rb S Rb Rb S Rb Rb S Rb Rb S Rb Rb S Rb Rb S Rb Rb S Rb Rb S Rb Rb S Ag F Ag Ag F Ag Ag F Ag Ag F Ag Ag F Ag Ag F Ag Ag F Ag Ag F Ag Ag F Ag Ag F Ag Ag F Ag Ag F Ag Ag F Ag Ag F Ag Ag F Ag Ag F Ag Ag F Ag Ag F Ag Ag F Ag Ag F Ag Ag F Ag Ag F Ag Ag F Ag Ag F Ag Ag F Ag", "substrate_atoms": 42, "positions_from_the_learned_potential_A": [[2.72, 1.82, 7.23], [2.72, 5.89, 7.23], [5.45, 15.43, 7.46], [5.45, 5.76, 10.05], [5.45, 1.95, 10.05], [2.72, 3.86, 9.9], [2.73, 1.93, 12.73], [2.73, 5.79, 12.73], [0.0, 0.0, 12.73], [0.0, 5.79, 15.46], [0.0, 1.93, 15.46], [2.73, 3.86, 15.46], [2.73, 1.93, 18.19], [2.73, 5.79, 18.19], [0.0, 0.0, 18.19], [0.03, 5.75, 20.91], [0.01, 2.01, 20.86], [2.75, 3.91, 20.86], [2.74, 1.98, 23.85], [2.82, 5.9, 23.58], [0.0, 0.03, 23.34], [2.72, 9.54, 7.23], [2.72, 13.61, 7.23], [5.45, 7.71, 7.46], [5.45, 13.48, 10.05], [5.45, 9.66, 10.05], [2.72, 11.57, 9.9], [2.73, 9.65, 12.73], [2.73, 13.5, 12.73], [0.0, 7.72, 12.73], [0.0, 13.5, 15.46], [0.0, 9.65, 15.46], [2.73, 11.58, 15.46], [2.73, 9.65, 18.19], [2.73, 13.5, 18.19], [0.0, 7.72, 18.19], [0.01, 13.44, 20.89], [0.02, 9.69, 20.92], [2.74, 11.53, 20.87], [2.8, 9.51, 23.58], [2.74, 13.5, 23.86], [0.06, 7.69, 23.63], [2.66, 15.41, 37.37], [0.94, 1.53, 37.57], [5.12, 15.41, 36.3], [3.18, 13.87, 35.08], [1.39, 15.41, 34.5], [5.37, 1.52, 33.44], [3.24, 15.41, 32.58], [1.58, 1.49, 31.71], [5.37, 15.38, 30.82], [3.29, 13.8, 29.95], [1.64, 15.39, 29.16], [5.45, 1.47, 28.21], [3.3, 15.4, 27.44], [1.84, 13.87, 26.44], [5.4, 0.01, 25.72], [2.66, 3.06, 37.37], [0.94, 4.61, 37.57], [5.12, 3.07, 36.3], [3.18, 1.52, 35.08], [1.39, 3.07, 34.5], [5.37, 4.61, 33.44], [3.24, 3.07, 32.58], [1.58, 4.58, 31.71], [5.4, 3.04, 30.82], [3.28, 1.54, 29.97], [1.59, 3.11, 28.99], [5.41, 4.74, 28.27], [3.34, 3.11, 27.36], [1.88, 1.53, 26.42], [0.17, 3.27, 25.99], [2.66, 6.15, 37.37], [0.94, 7.7, 37.57], [5.12, 6.15, 36.3], [3.18, 4.61, 35.08], [1.39, 6.15, 34.5], [5.37, 7.69, 33.44], [3.24, 6.15, 32.58], [1.58, 7.66, 31.71], [5.39, 6.14, 30.83], [3.27, 4.58, 30.01], [1.71, 6.16, 28.99], [5.4, 7.67, 28.2], [3.31, 6.05, 27.23], [2.14, 4.23, 25.41], [0.11, 6.19, 25.71], [2.66, 9.24, 37.37], [0.94, 10.79, 37.57], [5.12, 9.24, 36.3], [3.18, 7.7, 35.08], [1.39, 9.24, 34.5], [5.37, 10.78, 33.44], [3.24, 9.24, 32.58], [1.58, 10.75, 31.71], [5.39, 9.2, 30.83], [3.29, 7.68, 29.98], [1.7, 9.18, 29.01], [5.41, 10.61, 28.27], [3.3, 9.29, 27.26], [2.3, 7.68, 25.93], [0.08, 9.15, 25.71], [2.66, 12.32, 37.37], [0.94, 13.87, 37.57], [5.12, 12.33, 36.3], [3.18, 10.78, 35.08], [1.39, 12.33, 34.5], [5.37, 13.87, 33.44], [3.24, 12.33, 32.58], [1.58, 13.84, 31.71], [5.4, 12.3, 30.81], [3.27, 10.78, 30.0], [1.6, 12.24, 28.98], [5.45, 13.88, 28.17], [3.34, 12.24, 27.33], [2.2, 11.26, 25.34], [0.19, 12.03, 25.97]], "relaxed_positions_A": [[2.72, 1.82, 7.23], [2.72, 5.89, 7.23], [5.45, 15.43, 7.46], [5.45, 5.76, 10.05], [5.45, 1.95, 10.05], [2.72, 3.86, 9.9], [2.73, 1.93, 12.73], [2.73, 5.79, 12.73], [0.0, 0.0, 12.73], [0.0, 5.79, 15.46], [0.0, 1.93, 15.46], [2.73, 3.86, 15.46], [2.73, 1.93, 18.19], [2.73, 5.79, 18.19], [0.0, 0.0, 18.19], [0.03, 5.76, 20.9], [0.01, 2.01, 20.85], [2.75, 3.91, 20.91], [2.74, 1.98, 23.85], [2.81, 5.89, 23.59], [-0.01, 0.04, 23.36], [2.72, 9.54, 7.23], [2.72, 13.61, 7.23], [5.45, 7.71, 7.46], [5.45, 13.48, 10.05], [5.45, 9.66, 10.05], [2.72, 11.57, 9.9], [2.73, 9.65, 12.73], [2.73, 13.5, 12.73], [0.0, 7.72, 12.73], [0.0, 13.5, 15.46], [0.0, 9.65, 15.46], [2.73, 11.58, 15.46], [2.73, 9.65, 18.19], [2.73, 13.5, 18.19], [0.0, 7.72, 18.19], [0.01, 13.44, 20.88], [0.03, 9.67, 20.91], [2.75, 11.53, 20.92], [2.8, 9.51, 23.59], [2.73, 13.51, 23.86], [0.06, 7.69, 23.67], [2.65, 15.41, 37.36], [0.93, 1.52, 37.57], [5.11, 15.41, 36.29], [3.17, 13.87, 35.07], [1.38, 15.41, 34.49], [5.36, 1.52, 33.43], [3.23, 15.41, 32.57], [1.57, 1.49, 31.7], [5.34, 15.38, 30.83], [3.28, 13.79, 29.92], [1.63, 15.39, 29.2], [5.44, 1.48, 28.2], [3.29, 15.39, 27.45], [1.81, 13.87, 26.45], [5.38, 0.02, 25.73], [2.65, 3.06, 37.36], [0.93, 4.61, 37.57], [5.11, 3.07, 36.29], [3.17, 1.52, 35.07], [1.38, 3.07, 34.49], [5.36, 4.6, 33.43], [3.23, 3.07, 32.57], [1.57, 4.57, 31.7], [5.38, 3.05, 30.81], [3.28, 1.56, 29.94], [1.6, 3.11, 29.01], [5.41, 4.74, 28.25], [3.34, 3.12, 27.33], [1.86, 1.52, 26.43], [0.18, 3.27, 25.96], [2.65, 6.15, 37.36], [0.93, 7.7, 37.57], [5.11, 6.15, 36.29], [3.17, 4.61, 35.07], [1.38, 6.15, 34.49], [5.36, 7.69, 33.43], [3.23, 6.15, 32.57], [1.57, 7.66, 31.7], [5.38, 6.14, 30.82], [3.28, 4.58, 29.98], [1.72, 6.15, 29.02], [5.38, 7.67, 28.18], [3.29, 6.02, 27.19], [2.16, 4.22, 25.42], [0.13, 6.18, 25.72], [2.65, 9.24, 37.36], [0.93, 10.78, 37.57], [5.11, 9.24, 36.29], [3.17, 7.69, 35.07], [1.38, 9.24, 34.49], [5.36, 10.78, 33.43], [3.23, 9.24, 32.57], [1.57, 10.75, 31.7], [5.37, 9.21, 30.82], [3.29, 7.67, 29.95], [1.7, 9.19, 29.04], [5.41, 10.61, 28.25], [3.27, 9.33, 27.23], [2.3, 7.69, 25.95], [0.1, 9.15, 25.73], [2.65, 12.32, 37.36], [0.93, 13.87, 37.57], [5.11, 12.33, 36.29], [3.17, 10.78, 35.07], [1.38, 12.33, 34.49], [5.36, 13.86, 33.43], [3.23, 12.33, 32.57], [1.57, 13.83, 31.7], [5.39, 12.3, 30.81], [3.27, 10.78, 29.98], [1.6, 12.23, 29.0], [5.44, 13.87, 28.17], [3.35, 12.24, 27.3], [2.21, 11.26, 25.35], [0.21, 12.03, 25.96]], "largest_force_eV_per_A": 0.039}, "notes_on_the_results": {"warnings": ["The joined cell has rearranged, moving an atom of F in Ag₂F by 1.4 Å, and another search could end elsewhere."]}, "run_times": ["structure search with the learned potential PET-MAD and D3 (117 atoms): 134 s on 16 vCPUs (AMD EPYC).", "r²SCAN+rVV10 potentials and edges of a bulk crystal in our DFT code (3 atoms): 4 s on 16 vCPUs (AMD EPYC).", "HSE06 band edges of a bulk crystal in our DFT code (3 atoms): 5 s on 16 vCPUs (AMD EPYC).", "r²SCAN+rVV10 relaxation of a slab in our DFT code, 3 runs (42 to 117 atoms): 38 to 452 s each on 16 vCPUs (Intel Xeon).", "r²SCAN+rVV10 single point of a slab in our DFT code, 3 runs (42 to 117 atoms): 50 to 392 s each on 16 vCPUs (Intel Xeon)."]}